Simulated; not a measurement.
{"series": "Wet etching of SiF₃–N(SiH₃)₂ by H₃O⁺ (hydrolysis)", "what_changes": "the number of explicit waters", "about": "These values are gathered from the members' own records, and the series may have further members that aren't given here. A pair of members is compared in the methods that have both. The methods disagree on it if two put it in opposite orders, each by more than any stated margin, and it's otherwise too close to tell if one is within that margin. Signs are counted likewise. A percentage is null where the mean size is within the margin. Agreement between methods doesn't show that they're right.", "quantities": [{"quantity": "the free-energy barrier at 25 °C, in kJ/mol, as the largest rise from the separate reactants, their complex or an intermediate", "methods_and_checks": ["Each cluster is a free molecule, whose name gives the bond that breaks after a dash, or as atoms 1 and 2 of its SMILES, and one step's rate isn't a film's etch rate. The functionals' values are def2-TZVPD single points by PySCF 2.15.1, in SMD water unless another continuum is named, on B3LYP-D4's structures, which a learned potential proposed, and with B3LYP-D4's vibrations. Any CCSD(T) is Psi4 1.11's DLPNO, with MP2's correction to the basis limit and ωB97M-V's solvation. The separate reactants are the cluster alone, and the etchant with its waters, each at 1 mol/L but for water, which is pure. Every method's barrier is along the path whose top is the lowest found by ωB97M-V, though it may start from a minimum beside that path, and every method's highest free energy is on that same path, which needn't be the lowest by the other methods. These calculations missed their check against measurements. ωB97M-V's barriers are 13 kJ/mol (17%) off on average for molecules in water, and order 49 of 53 clearly different pairs rightly, but its differences are about as far off as the measured ones are large. Against films' etch rates it's 27 kJ/mol (30%) off for Si, Ge and their compounds, and 44 (54%) too low for metals' oxides. It orders only 24 of 35 clear pairs of films rightly, and wrongly makes nitride faster than silica in dilute HF, and Ge slower than Si in H₂O₂.", {"for": ["no further water molecules", "1 further water molecule"], "about": "The continuum alone hydrates a small ion too weakly, so with few waters the separate reactants lie too high, by tens of kJ/mol where there are none, and the levels above them are too low. The barrier can still be much higher, with so little water to carry a proton or hydrate the group that leaves."}, "Water's own path also runs in such a bath, so a barrier above water's doesn't mean that this etchant slows the step.", {"for": ["4 further water molecules", "6 further water molecules"], "about": "H₃O⁺ has to stay beside the bond, and one of its own few waters attacks, so its barrier is probably higher than in a bath. "}], "members": [{"member": "no further water molecules", "note": "Associative.", "ωB97M-V": 93.8, "PBE0-D3(BJ)": 95.1, "r²SCAN-D4": 90.0, "LC-ωPBE-D3(BJ)": 98.0, "CCSD(T)": 96.0, "ωB97M-V in C-PCM": 85.5}, {"member": "1 further water molecule", "note": "Associative.", "ωB97M-V": 86.5, "PBE0-D3(BJ)": 93.7, "r²SCAN-D4": 93.0, "LC-ωPBE-D3(BJ)": 90.6, "CCSD(T)": 93.4}, {"member": "2 further water molecules", "note": "Associative.", "ωB97M-V": 74.1, "PBE0-D3(BJ)": 71.9, "r²SCAN-D4": 68.7, "LC-ωPBE-D3(BJ)": 70.6, "CCSD(T)": 83.0, "ωB97M-V in C-PCM": 82.4}, {"member": "3 further water molecules", "note": "Associative.", "ωB97M-V": 70.7, "PBE0-D3(BJ)": 66.2, "r²SCAN-D4": 58.8, "LC-ωPBE-D3(BJ)": 65.4, "CCSD(T)": 84.6, "ωB97M-V in C-PCM": 87.1}, {"member": "4 further water molecules", "note": "Associative.", "ωB97M-V": 53.9, "PBE0-D3(BJ)": 49.3, "r²SCAN-D4": 45.2, "LC-ωPBE-D3(BJ)": 47.4, "ωB97M-V in C-PCM": 63.1}, {"member": "6 further water molecules", "note": "Associative.", "PBE0-D3(BJ)": 44.7, "r²SCAN-D4": 39.5, "LC-ωPBE-D3(BJ)": 46.7, "ωB97M-V in C-PCM": 55.9}]}, {"quantity": "the path's highest free energy above the separate reactants at 25 °C, in kJ/mol", "methods_and_checks": ["Each cluster is a free molecule, whose name gives the bond that breaks after a dash, or as atoms 1 and 2 of its SMILES, and one step's rate isn't a film's etch rate. The functionals' values are def2-TZVPD single points by PySCF 2.15.1, in SMD water unless another continuum is named, on B3LYP-D4's structures, which a learned potential proposed, and with B3LYP-D4's vibrations. Any CCSD(T) is Psi4 1.11's DLPNO, with MP2's correction to the basis limit and ωB97M-V's solvation. The separate reactants are the cluster alone, and the etchant with its waters, each at 1 mol/L but for water, which is pure. Every method's barrier is along the path whose top is the lowest found by ωB97M-V, though it may start from a minimum beside that path, and every method's highest free energy is on that same path, which needn't be the lowest by the other methods. These calculations missed their check against measurements. ωB97M-V's barriers are 13 kJ/mol (17%) off on average for molecules in water, and order 49 of 53 clearly different pairs rightly, but its differences are about as far off as the measured ones are large. Against films' etch rates it's 27 kJ/mol (30%) off for Si, Ge and their compounds, and 44 (54%) too low for metals' oxides. It orders only 24 of 35 clear pairs of films rightly, and wrongly makes nitride faster than silica in dilute HF, and Ge slower than Si in H₂O₂.", {"for": ["no further water molecules", "1 further water molecule"], "about": "The continuum alone hydrates a small ion too weakly, so with few waters the separate reactants lie too high, by tens of kJ/mol where there are none, and the levels above them are too low. The barrier can still be much higher, with so little water to carry a proton or hydrate the group that leaves."}, "Water's own path also runs in such a bath, so a barrier above water's doesn't mean that this etchant slows the step.", {"for": ["4 further water molecules", "6 further water molecules"], "about": "H₃O⁺ has to stay beside the bond, and one of its own few waters attacks, so its barrier is probably higher than in a bath. "}], "members": [{"member": "no further water molecules", "ωB97M-V": 93.8, "PBE0-D3(BJ)": 95.1, "r²SCAN-D4": 90.0, "LC-ωPBE-D3(BJ)": 98.0, "CCSD(T)": 96.0, "ωB97M-V in C-PCM": 85.5}, {"member": "1 further water molecule", "ωB97M-V": 86.5, "PBE0-D3(BJ)": 93.7, "r²SCAN-D4": 93.0, "LC-ωPBE-D3(BJ)": 90.6, "CCSD(T)": 93.4}, {"member": "2 further water molecules", "ωB97M-V": 74.1, "PBE0-D3(BJ)": 71.9, "r²SCAN-D4": 68.7, "LC-ωPBE-D3(BJ)": 70.6, "CCSD(T)": 83.0, "ωB97M-V in C-PCM": 82.4}, {"member": "3 further water molecules", "ωB97M-V": 70.7, "PBE0-D3(BJ)": 66.2, "r²SCAN-D4": 58.8, "LC-ωPBE-D3(BJ)": 65.4, "CCSD(T)": 84.6, "ωB97M-V in C-PCM": 87.1}, {"member": "4 further water molecules", "ωB97M-V": 53.9, "PBE0-D3(BJ)": 49.3, "r²SCAN-D4": 45.2, "LC-ωPBE-D3(BJ)": 47.4, "ωB97M-V in C-PCM": 63.1}, {"member": "6 further water molecules", "PBE0-D3(BJ)": 44.7, "r²SCAN-D4": 39.5, "LC-ωPBE-D3(BJ)": 46.7, "ωB97M-V in C-PCM": 55.9}]}]}